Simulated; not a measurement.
{"property": "segregation of a dopant, solute or vacancy to a planar fault", "host": "W", "host_structure": "bcc", "fault": "coherent twin boundary on (1 1 2)", "guest": "S on a site of W", "series": ["Guests on sites of W at the coherent twin boundary on (1 1 2) in bcc W"], "definition": "A segregation energy is that of the cell with the guest at a site, less that with it at the reference, 9.1 Å from the fault's middle. A negative one means that the fault binds the guest. The crystal is mirrored across the boundary.", "method": "r²SCAN, with plane waves and PAW, in a fixed periodic cell of 168 sites, in which the faults lie 18 Å apart and the guest 9.0 Å from its images. The learned potential PET-MAD, which knows no charge, relaxed 15 starts, with the guest or its neighbours pushed off each site. r²SCAN relaxed every atom, from each ideal site and from a form off it, keeping each start's symmetry, with each grain's centre held sideways. The plane waves faded out smoothly about a cutoff of 330 eV, with Gaussian smearing of 0.2 eV, and energies are taken to zero width. It was relaxed on 4×4×1 k-points, and its energy is on 7×7×2. The DFT code's search for lower electronic states ran on each final structure, on the coarser mesh, and included magnetic ones. PBEsol and RPBE repeated the main sites as single points on r²SCAN's structures, at 330 and 330 eV. The structures were scaled by 0.995 for PBEsol and 1.009 for RPBE, which brings the pure host to that functional's own volume. There is no spin–orbit coupling, and no vibration or temperature. Neighbours are listed out to 3.35 Å, or to 1.22 times the nearest one's distance if that is more.", "known_errors": "These segregation energies haven't been checked against measurements. Wider or longer cells, or denser k-meshes, moved the energies of ten substitutional solutes in nonmagnetic elemental metals by 0.005 eV (5%) on average, and at most by 0.02. Larger cells weren't tried in compounds. A search with three times the starts and no symmetry changed one of 13 cases drawn at random, none of them an interstitial, by over 0.01 eV. That was Ni in TiN, by 0.06, which can leave its site in several directions. A metal's expansion is an estimate, corrected by the finer mesh's stress and a guessed stiffness, and can differ by 0.05 Å from its relaxed structure's.", "doubts": ["Some of these results are doubtful; see the notes after them."], "segregation_energy_on_the_site_nearest_the_fault's_middle_eV": {"r2SCAN": -0.371, "PBEsol": -0.182, "RPBE": -0.226}, "agreement": "The methods agree on the sign. They span 0.189, or 73% of their mean size.", "lowest_site_near_the_fault": {"height_ang": -1.37, "segregation_energy_eV": {"r2SCAN": -0.776, "PBEsol": -0.596, "RPBE": -0.605}}, "sites": [{"height_ang": 0.0, "segregation_energy_eV": {"r2SCAN": -0.371, "PBEsol": -0.182, "RPBE": -0.226}, "r2SCAN": {"without_the_guest": {"neighbours_ang": "2 W at 2.744, 6 W at 2.787, 4 W at 3.190, 2 W at 3.215", "bader_charge_e": 0.02}, "neighbours_ang": "1 W at 2.437, 2 W at 2.476, 2 W at 2.531, 2 W at 2.725, 1 W at 3.285", "move_off_the_site_ang": 0.87, "bader_charge_e": -1.11, "segregation_on_the_coarser_mesh_eV": -0.366}}, {"height_ang": -1.37, "segregation_energy_eV": {"r2SCAN": -0.776, "PBEsol": -0.596, "RPBE": -0.605}, "r2SCAN": {"without_the_guest": {"neighbours_ang": "1 W at 2.721, 2 W at 2.729, 3 W at 2.743, 2 W at 2.788, 1 W at 3.154, 2 W at 3.161, 2 W at 3.190", "bader_charge_e": -0.02}, "neighbours_ang": "1 W at 2.445, 1 W at 2.461, 1 W at 2.512, 1 W at 2.589, 1 W at 2.681, 1 W at 2.724, 1 W at 3.002, 2 W at 3.151, 1 W at 3.180, 1 W at 3.336", "move_off_the_site_ang": 0.52, "bader_charge_e": -1.06, "segregation_on_the_coarser_mesh_eV": -0.789}}, {"height_ang": -2.63, "segregation_energy_eV": {"r2SCAN": -0.171}, "r2SCAN": {"without_the_guest": {"neighbours_ang": "2 W at 2.729, 3 W at 2.743, 2 W at 2.752, 1 W at 2.785, 4 W at 3.163, 1 W at 3.172, 1 W at 3.215", "bader_charge_e": 0.0}, "neighbours_ang": "2 W at 2.427, 1 W at 2.451, 1 W at 2.470, 1 W at 2.721, 1 W at 3.097, 2 W at 3.135, 1 W at 3.171, 2 W at 3.251, 2 W at 3.289", "move_off_the_site_ang": 0.58, "bader_charge_e": -1.02, "segregation_on_the_coarser_mesh_eV": -0.149}}, {"height_ang": -7.81, "segregation_energy_eV": {"r2SCAN": 0.041}, "r2SCAN": {"without_the_guest": {"neighbours_ang": "7 W at 2.745, 1 W at 2.749, 6 W at 3.170", "bader_charge_e": 0.0}, "neighbours_ang": "1 W at 2.487, 3 W at 2.497, 1 W at 2.753, 4 W at 3.044, 4 W at 3.239", "move_off_the_site_ang": 0.46, "bader_charge_e": -0.98, "segregation_on_the_coarser_mesh_eV": 0.055}}, {"height_ang": -9.11, "role": "the reference", "stands_at_eV": 0.0, "r2SCAN": {"without_the_guest": {"neighbours_ang": "8 W at 2.745, 6 W at 3.169", "bader_charge_e": 0.0}, "neighbours_ang": "3 W at 2.488, 1 W at 2.499, 1 W at 2.746, 1 W at 3.036, 1 W at 3.041, 2 W at 3.061, 2 W at 3.231, 1 W at 3.240, 1 W at 3.252", "move_off_the_site_ang": 0.47, "bader_charge_e": -0.99}}], "relaxation_volume_at_the_reference_from_the_cell's_pressure_r2SCAN_ang3": -1.2, "clean_fault_r2SCAN": {"energy_mJ_per_m2": 827, "expansion_along_the_normal_ang": 0.09, "volume_for_each_site_ang3": 16.0}, "perfect_crystal_r2SCAN": {"space_group": "Im-3m (229)", "unstrained_cell_to_which_the_indices_refer": {"a_ang": 3.169, "b_ang": 3.169, "c_ang": 3.169, "alpha": 90.0, "beta": 90.0, "gamma": 90.0}, "bulk_modulus_at_fixed_shape_and_sites_GPa": 319}, "structures_r2SCAN": {"about": "The atoms are those nearest the guest, in Å from it, with z along the fault's normal.", "cell_ang": [[0.0, -8.963, 0.0], [8.233, 4.482, 0.0], [0.0, 0.0, 36.425]], "at_a_height_of_0.0_ang": ["S 0.000 0.000 0.000", "W -2.308 0.782 0.000", "W 1.402 -1.497 -1.386", "W 1.402 -1.497 1.386", "W -1.420 -1.557 -1.402", "W -1.420 -1.557 1.402", "W -0.431 0.757 -2.582", "W -0.431 0.757 2.582", "W 3.197 0.752 0.000", "W 1.373 2.982 -1.356", "W 1.373 2.982 1.356", "W -1.365 3.013 -1.362", "W -1.365 3.013 1.362", "W 2.303 0.762 -2.643", "W 2.303 0.762 2.643", "W 0.425 -3.749 0.000", "W -3.195 0.748 -2.625", "W -3.195 0.748 2.625", "W 0.472 -1.492 -3.932", "W 0.472 -1.492 3.932", "W -2.343 -3.735 0.000", "W -0.453 -3.737 -2.638", "W -0.453 -3.737 2.638", "W -2.275 -1.495 -3.938", "W -2.275 -1.495 3.938", "W 0.474 2.983 -3.928", "W 0.474 2.983 3.928"], "at_the_reference": ["S 0.000 0.000 0.000", "W -0.642 -1.897 1.475", "W 1.182 -1.893 -1.099", "W -2.459 0.348 0.188", "W -0.643 0.348 -2.390", "W -1.597 -1.928 -1.129", "W 1.182 0.339 2.777", "W 3.016 0.341 0.186", "W -0.652 2.596 1.480", "W 1.185 2.594 -1.116", "W -1.558 0.362 2.807", "W 2.138 -1.899 1.505", "W 2.129 0.364 -2.415", "W -1.567 2.625 -1.109", "W 2.095 2.577 1.474", "W -3.381 -1.886 1.486", "W 0.274 -4.136 0.190", "W 0.273 -1.890 -3.692", "W -3.391 0.351 -2.394", "W 3.917 -1.893 -1.105", "W 0.273 -1.895 4.062", "W -3.372 2.578 1.483", "W 0.268 2.586 -3.690", "W 3.915 2.587 -1.105", "W 3.933 0.347 2.768", "W 0.276 2.586 4.063", "W -0.653 -4.131 -2.407", "W -2.503 -4.133 0.185", "W -2.482 -1.893 -3.705"]}, "notes_on_the_results": {"doubts": ["The two farthest sites differ by 0.041 eV, or 5% of the largest energy near the fault, so the reference is that uncertain.", "The guest lies 0.47 Å off its site at the reference, and not every direction was tried at each site. "]}, "run_times": ["r²SCAN relaxation of the perfect crystal, in the DFT code (1 atoms): 11 s on 8 vCPUs (AMD EPYC).", "a search of a boundary's structures on the learned potential PET-MAD (28 atoms): 39 s on 16 vCPUs (Intel Xeon).", "r²SCAN relaxation of a fault, with single points of it and of the perfect crystal, in the DFT code (28 atoms): 978 s on 16 vCPUs (AMD EPYC).", "a search of a guest's sites and forms on the learned potential PET-MAD (168 atoms): 117 s on 16 vCPUs (AMD EPYC 9755).", "r²SCAN runs of the wide cell without a guest, in the DFT code, 2 runs (168 atoms): 194 to 742 s each on 16 vCPUs (AMD EPYC, AMD EPYC 9755).", "r²SCAN relaxation and single point of a guest at one site, in the DFT code, 10 runs (168 atoms): 66 to 101 s each on one H100.", "PBEsol search for the perfect crystal's volume, in the DFT code (1 atoms): 5 s on 8 vCPUs (AMD EPYC).", "PBEsol single points on r²SCAN's structures, in the DFT code, 3 runs (168 atoms): 38 to 44 s each on one H100.", "RPBE search for the perfect crystal's volume, in the DFT code (1 atoms): 5 s on 8 vCPUs (AMD EPYC).", "RPBE single points on r²SCAN's structures, in the DFT code, 3 runs (168 atoms): 38 to 47 s each on one H100."]}